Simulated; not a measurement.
{"film": "amorphous In–Zn oxide (In:Zn = 1:3)", "defect": "one H in an oxygen vacancy", "series": "Single H atoms in oxygen vacancies in amorphous In–Zn oxide (In:Zn = 1:3), from site to site", "method": "Plane-wave PAW DFT in our DFT code, at the one k-point (¼, ¼, ¼) and at the film's own fixed lattice. r²SCAN found the structures, with the middle of a smooth cutoff at 330 eV in the searches and then at 540 eV. HSE06, DD-PBE0 and HISS are single points at those structures, at 510 eV. DD-PBE0 has 1/ε∞ = 0.252 of exact exchange, by the film's calculated ε∞, and HISS is a double range-separated hybrid. An even number of electrons was relaxed without spin, and then tested for a lower magnetic state in r²SCAN, but in the hybrids only at saddles with a narrow gap. \"HSE06, relaxed\" is no single point, but has each structure converged again in HSE06. At each charge DFT relaxed starting structures about the site, and for a full shell that stayed there a learned potential proposed more. The lowest form at the site was taken, which needn't be the lowest in the cell. Where hops were searched, it then settled, step by step, into any lower minimum that it reaches with its electrons kept, either over less than 0.2 eV or, if that minimum is no hop away, by a way no higher than its lowest hop. Values are for the settled form unless they say otherwise. Only forms with the H on metal were searched, and a hydroxyl beside trapped electrons may lie lower. Further electrons count as the defect's if a metal within 4.2 Å of the H has a good share of them, so their trap may be a new bond beside it. Some starts at −1 moved metals or an O by 1 to 3 Å to make room for one, and how fast such a form arises is unknown. The learned potential followed up only the first round of those starts, and only where that gave a new or lower form. A hop moves an O or H by over 1.5 Å to another site, or changes what an H is bonded to. It keeps any trapped electrons at every minimum and saddle on its way, and in r²SCAN has a barrier back of at least 0.15 eV. Its barrier is r²SCAN's highest saddle over the start, with no zero-point energy or correction for images. Where it has several, those within 0.1 eV of that one were tested too, and some lower ones, as where its prefactor is large. Its rate adds the waiting time over any of them that lengthens the wait by a quarter or more in some method. An untested one may still be the slowest. A rate is along that one way, and counts no time in any minimum but the start. A hop's end may fall further. A single hop may be undone, so these aren't the activation energies of diffusion. Climbing-image nudged elastic bands (NEBs) ran towards the likeliest neighbouring minima. A saddle was sought at each hump, and any that converged was relaxed down both sides, until saddles, or NEBs with no hump, joined the two ends, or a few rounds had run. The lowest hops found are given, with each sort of end in turn. Rates are from harmonic transition-state theory with quantum modes and no thermal expansion, times Skodje and Truhlar's tunnelling factor for a parabolic barrier. A prefactor is one saddle's rate divided by exp(−barrier/kT), so it includes the zero-point energy, which the barrier leaves out. Every method's rate has r²SCAN's prefactor, in which any other mode within 15 cm⁻¹ of zero counts as 15. The modes are the whole cell's, at the lower cutoff. Structures and charges are r²SCAN's. In, Ga and Zn count as bonded to O within 2.65, 2.35 and 2.5 Å, and to H within 2.45, 2.2 and 2.25. A bond to O is broken or made if it passes that by 0.15 Å on both sides. Coordinates are in Å from the O, the vacant site, the H or the middle of two H.", "film's_making": "The film is modelled by 7 cubic, periodic and stoichiometric cells of 153 atoms, with no surface and no hydrogen of their own. A learned potential cooled each from a melt, at 30 K/ps from 1,900 to 700 K, at no pressure. Most compositions were cooled more slowly, but those like this one then tend to crystallise. 3 more of this film's cells were dropped for beginning to crystallise. r²SCAN relaxed the cells to zero pressure, though a cube keeps a shear stress of about 1 GPa, and aged them: it put a vacancy (neutral, and +2) or a proton at each O, or a hydride beside each metal atom, relaxed, undid that and relaxed again, and kept any form that was over 0.04 eV lower with no O–O or metal–metal bond. A wider search can still find lower ones. A sputtered or ALD film isn't made so, and its structure may differ.", "known_errors": "At 34 sites r²SCAN's search was repeated with twice the effort and another seed. Of their 50 lowest barriers, 37 stayed within 0.05 eV. The rest moved by a median of 24%, and three several-fold, mostly as the defect began in another form. At the full cutoff and with opposite finite differences, 12 hops' r²SCAN prefactors moved by 0.08 of a decade (root mean square; 20%), but the harmonic approximation itself wasn't tested. Converged again in cells eight times as large, in r²SCAN at the lower cutoff, 61 barriers moved by 0.10 eV (root mean square; 12% of their mean), and most where the defect rearranges the film widely. Nine more had saddles whose filled level lay over r²SCAN's conduction edge or within 0.3 eV of it, and at least four of those ionised. Even with their electrons kept at the defect, the nine fell by 25% on average (17% in HSE06 at those structures), and two by over 75%. At the same structures, 31 r²SCAN barriers differed in VASP by 0.05 eV (root mean square; 6%). Against the RPA at the same structures, 36 barriers of defects with H were on average 12% lower in r²SCAN, and 7 to 8% in HSE06 and DD-PBE0, while HISS's scattered by 12%. For 24 of bare vacancies, the root mean square difference was 5% in HSE06 and DD-PBE0, 10% in r²SCAN and 14% in HISS.", "lab_check": "We found no measured barrier or rate that is known to be this defect's, so these values are unchecked. Models of films' anneals and transistors' drift that were built on like calculations have missed their tests against measurements.", "cell": {"atoms": "In18 Zn54 O81", "side_Å": 12.35, "film's_density_g/cm³": 6.03}, "site": "cell 1, site 129 (In3Zn), an O that was chosen at random, apart from its cell's others", "charges": [{"charge": "+1", "start": {"vacant_O_site_in_the_perfect_film": {"its_metals_(and_how_many_O_each_has)": "Zn at 2.02 Å (4 O), In at 2.11 Å (5 O), In at 2.11 Å (6 O), In at 2.45 Å (6 O)", "Bader_charge_e": -1.28, "electron's_potential_energy_over_the_mean_at_O_eV": 0.07}, "hydrogen_is": "H on metal", "hydrogen": [{"nearest_O_Å": 2.55, "its_metals": "Zn at 1.77 Å (3 O), In at 1.87 Å (5 O)", "Bader_charge_e": -0.46}]}, "search": "36 relaxations at neighbouring places, 23 NEBs and 22 saddles", "ionising": "It can give electrons to the conduction band, as it becomes a hydroxyl. In r²SCAN the lowest such way found has its top 1.18 eV over the start. That is only an upper bound, and has no rate, since the band lies well over its true edge at this k-point.", "hops": [{"hop": "H moves among the metals", "saddles_on_the_way": 1, "H_moves_Å": [3.75], "film's_change": {"furthest_move": "Zn by 0.86 Å", "move_over_0.5_Å": "3 Zn and 2 O", "bonds_broken": "1 In–O and 4 Zn–O", "bonds_made": "1 In–O and 3 Zn–O"}, "saddle": {"its_unstable_mode_moves_most": "H", "hydrogen": [{"nearest_O_Å": 2.235, "its_metals": "Zn at 1.65 Å (3 O), Zn at 2.15 Å (3 O), In at 2.20 Å (5 O), In at 2.32 Å (5 O)", "Bader_charge_e": -0.44}], "atoms_within_3.5_Å_of_the_moving_H_xyz": "H 0.00 0.00 0.00; Zn 0.15 0.77 1.45; Zn 0.89 1.52 -1.23; In -2.10 0.33 -0.53; O 1.95 -0.06 -1.09; In 1.56 -1.65 0.47; O -1.76 0.16 1.56; O -0.77 0.96 -2.12; O 1.40 -0.50 2.29; O -2.32 -1.51 -1.47; In -0.60 -2.34 -2.12; O 1.12 -2.89 -1.17; O 0.89 2.33 2.29; O -2.27 2.62 -0.26", "imaginary_wavenumber_cm⁻¹": 234}, "end": {"hydrogen_is": "H on metal", "hydrogen": [{"nearest_O_Å": 2.427, "its_metals": "Zn at 1.59 Å (3 O), Zn at 1.70 Å (3 O)", "Bader_charge_e": -0.41}]}, "end_over_the_start_eV": {"r²SCAN": 0.72, "HSE06": 0.69, "DD-PBE0": 0.69, "HISS": 0.64, "HSE06, relaxed": 0.68}, "barrier_eV": {"r²SCAN": 1.05, "HSE06": 0.99, "DD-PBE0": 0.99, "HISS": 0.95, "HSE06, relaxed": 0.98}, "barrier's_range_across_methods": {"eV": 0.1, "percent_of_their_mean": 10}, "zero-point_change_eV": 0.02, "rates": {"100 °C": {"prefactor_THz": 4.2, "log10_of_the_rate_per_second": {"r²SCAN": -1.5, "HSE06": -0.7, "DD-PBE0": -0.7, "HISS": -0.2, "HSE06, relaxed": -0.6}, "range_in_decades": 1.3, "H's_rate_over_D's": 1.3}, "250 °C": {"prefactor_THz": 5.0, "log10_of_the_rate_per_second": {"r²SCAN": 2.6, "HSE06": 3.2, "DD-PBE0": 3.2, "HISS": 3.5, "HSE06, relaxed": 3.3}, "range_in_decades": 0.9, "H's_rate_over_D's": 1.2}, "400 °C": {"prefactor_THz": 5.3, "log10_of_the_rate_per_second": {"r²SCAN": 4.9, "HSE06": 5.4, "DD-PBE0": 5.3, "HISS": 5.6, "HSE06, relaxed": 5.4}, "range_in_decades": 0.7, "H's_rate_over_D's": 1.2}}}, {"hop": "from H on metal to a hydroxyl", "saddles_on_the_way": 1, "H_moves_Å": [1.79], "film's_change": {"furthest_move": "Zn by 1.08 Å", "move_over_0.5_Å": "3 Zn and 1 In", "bonds_broken": "2 In–O and 2 Zn–O", "bonds_made": "1 In–O and 4 Zn–O"}, "saddle": {"its_unstable_mode_moves_most": "H", "hydrogen": [{"nearest_O_Å": 1.472, "its_metals": "In at 2.06 Å (4 O), In at 2.39 Å (5 O)", "Bader_charge_e": -0.08}], "atoms_within_3.5_Å_of_the_moving_H_xyz": "H 0.00 0.00 0.00; O -0.97 -1.10 -0.01; In 0.26 0.59 -1.96; In 2.13 0.97 0.48; Zn -2.51 0.10 -0.57; Zn -0.54 -2.26 -1.53; O 2.43 0.13 -1.61; O -1.73 1.51 -1.89; Zn -1.31 1.41 2.31; O 2.39 -0.98 1.55; In 1.25 -2.65 0.97; Zn -2.00 -2.02 1.40; O -2.84 0.80 1.26; O -0.66 -1.04 -3.04; O 1.35 -2.76 -1.17; O -0.29 -2.26 2.44; O -0.58 3.06 1.29; O 0.06 0.48 3.35", "imaginary_wavenumber_cm⁻¹": 1318}, "end": {"hydrogen_is": "a hydroxyl", "hydrogen": [{"nearest_O_Å": 0.973, "next_O_Å": 2.52, "between_those_O_Å": 2.77, "nearest_O's_metals": "Zn at 1.98 Å (4 O), Zn at 2.02 Å (4 O), Zn at 2.08 Å (4 O)", "Bader_charge_e": 0.56}], "trapped_electrons": {"of_the_highest_filled_level": "In with 4 O has 15% (and gains 0.55 e), In with 5 O has 11% (and gains 0.43 e)", "closest_of_those_metals": "In–In at 3.00 Å, against 3.27 in the perfect film"}}, "end_over_the_start_eV": {"r²SCAN": 0.13, "HSE06": 0.13, "DD-PBE0": 0.15, "HISS": 0.45, "HSE06, relaxed": 0.12}, "barrier_eV": {"r²SCAN": 1.13, "HSE06": 1.21, "DD-PBE0": 1.23, "HISS": 1.58, "HSE06, relaxed": 1.22}, "barrier's_range_across_methods": {"eV": 0.46, "percent_of_their_mean": 36}, "zero-point_change_eV": -0.15, "rates": {"100 °C": {"prefactor_THz": 24000.0, "log10_of_the_rate_per_second": {"r²SCAN": 1.2, "HSE06": 0.0, "DD-PBE0": -0.3, "HISS": -5.0, "HSE06, relaxed": -0.1}, "range_in_decades": 6.2, "H's_rate_over_D's": 4.7}, "250 °C": {"prefactor_THz": 5100.0, "log10_of_the_rate_per_second": {"r²SCAN": 4.9, "HSE06": 4.0, "DD-PBE0": 3.8, "HISS": 0.4, "HSE06, relaxed": 4.0}, "range_in_decades": 4.4, "H's_rate_over_D's": 2.4}, "400 °C": {"prefactor_THz": 2900.0, "log10_of_the_rate_per_second": {"r²SCAN": 7.0, "HSE06": 6.4, "DD-PBE0": 6.2, "HISS": 3.6, "HSE06, relaxed": 6.3}, "range_in_decades": 3.4, "H's_rate_over_D's": 1.9}}, "notes": ["Its prefactor is unusually large, as the modes are much softer at the saddle. The harmonic rate may be too high."]}, {"hop": "from H on metal to a hydroxyl", "saddles_on_the_way": 2, "H_moves_Å": [2.11], "film's_change": {"furthest_move": "Zn by 1.12 Å", "move_over_0.5_Å": "3 Zn, 1 In and 2 O", "bonds_broken": "4 In–O and 3 Zn–O", "bonds_made": "1 In–O and 5 Zn–O"}, "saddle": {"its_unstable_mode_moves_most": "H", "hydrogen": [{"nearest_O_Å": 1.433, "next_O_Å": 2.62, "between_those_O_Å": 3.0, "nearest_O's_metals": "Zn at 1.95 Å (4 O), Zn at 2.01 Å (4 O), In at 2.08 Å (5 O)", "its_metals": "Zn at 1.78 Å (3 O), In at 2.15 Å (5 O)", "Bader_charge_e": -0.07}], "atoms_within_3.5_Å_of_the_moving_H_xyz": "H 0.00 0.00 0.00; O -0.50 1.33 0.21; Zn -0.67 -1.55 0.57; In 1.96 -0.83 -0.30; Zn 1.41 1.96 0.19; In -1.62 1.29 -1.55; O 2.07 0.50 1.52; O -2.59 -1.16 0.34; O 2.28 1.14 -1.34; O 0.00 -1.58 2.45; Zn 0.75 0.18 2.94; Zn -1.34 2.35 1.63; In -0.04 -1.39 -2.98; O -1.88 -0.48 -2.72; O -1.10 -3.08 -0.87; O -0.13 1.89 -2.90", "imaginary_wavenumber_cm⁻¹": 1228}, "end": {"hydrogen_is": "a hydroxyl", "hydrogen": [{"nearest_O_Å": 0.972, "next_O_Å": 2.47, "between_those_O_Å": 3.07, "nearest_O's_metals": "Zn at 1.98 Å (4 O), Zn at 2.14 Å (4 O), In at 2.15 Å (5 O)", "Bader_charge_e": 0.56}], "trapped_electrons": {"of_the_highest_filled_level": "In with 5 O has 12% (and gains 0.53 e), Zn with 3 O has 12% (and gains 0.36 e), In with 4 O has 6% (and gains 0.23 e)", "closest_of_those_metals": "In–Zn at 2.74 Å, against 3.31 in the perfect film"}}, "end_over_the_start_eV": {"r²SCAN": 0.35, "HSE06": 0.31, "DD-PBE0": 0.33, "HISS": 0.58, "HSE06, relaxed": 0.31}, "barrier_eV": {"r²SCAN": 1.29, "HSE06": 1.36, "DD-PBE0": 1.37, "HISS": 1.65, "HSE06, relaxed": 1.34}, "barrier's_range_across_methods": {"eV": 0.36, "percent_of_their_mean": 26}, "zero-point_change_eV": -0.09, "rates": {"100 °C": {"prefactor_THz": 7600.0, "log10_of_the_rate_per_second": {"r²SCAN": -1.5, "HSE06": -2.5, "DD-PBE0": -2.7, "HISS": -6.4, "HSE06, relaxed": -2.2}, "range_in_decades": 4.9, "H's_rate_over_D's": 3.5}, "250 °C": {"prefactor_THz": 2700.0, "log10_of_the_rate_per_second": {"r²SCAN": 3.0, "HSE06": 2.3, "DD-PBE0": 2.2, "HISS": -0.4, "HSE06, relaxed": 2.5}, "range_in_decades": 3.5, "H's_rate_over_D's": 2.1}, "400 °C": {"prefactor_THz": 1900.0, "log10_of_the_rate_per_second": {"r²SCAN": 5.6, "HSE06": 5.1, "DD-PBE0": 5.0, "HISS": 2.9, "HSE06, relaxed": 5.2}, "range_in_decades": 2.7, "H's_rate_over_D's": 1.8}}, "notes": ["Its prefactor is unusually large, as the modes are much softer at the saddle. The harmonic rate may be too high, or another of its saddles may limit it."]}]}], "note_on_the_runs": "A run of rough relaxations has up to four, with the time of all and the steps of the longest.", "run_times": ["rough r²SCAN relaxations of a search, in our DFT code, 9 runs (153 atoms): 227 to 453 s each on 8 vCPUs (AMD EPYC).", "rough r²SCAN bands, with their saddles and descents, in our DFT code, 23 runs (153 atoms): 142 to 2,294 s each on 8 vCPUs (AMD EPYC, Intel Xeon).", "r²SCAN saddle search and single point, in our DFT code, 4 runs (153 atoms): 218 to 325 s each on 8 vCPUs (AMD EPYC).", "single points in HSE06, DD-PBE0, HISS, with the search for lower states, in our DFT code, 6 runs (153 atoms): 33 to 85 s each on one H200.", "HSE06 saddle search and single point, in our DFT code, 3 runs (153 atoms): 26 to 41 s each on one H200.", "r²SCAN relaxation and single point, in our DFT code, 3 runs (153 atoms): 180 to 276 s each on 8 vCPUs (AMD EPYC).", "HSE06 relaxation and single point, in our DFT code, 3 runs (153 atoms): 17 to 19 s each on one H200.", "the whole cell's rough r²SCAN force constants, by finite differences, in our DFT code, 4 runs (153 atoms): 133 to 155 s each on one H200."]}